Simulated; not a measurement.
{"material": "Fm-3m PtSn₂(110) on F-43m ZnS(110)", "family": "metals on semiconductors and insulators", "design": {"substrate": "ZnS", "film": "PtSn2", "fit": 1}, "method": "One abrupt interface between two stoichiometric slabs in vacuum, at 0 K, with the film strained to the substrate. Indices are on the axes of each space group's standard setting. Each crystal was relaxed beforehand in r²SCAN+rVV10 in VASP. The learned potential PET-MAD ranked its faces and endings, and with D3 chose the arrangement, and but for magnetic metals and some other magnets set the film's thinning and inner displacements and each slab's far face, which DFT holds as they are. r²SCAN+rVV10 in our DFT code (PAW, 480 eV, dipole correction) relaxed up to 6 Å on each side of the interface, and the same atoms of each slab alone, for up to three pairs of endings. The values are those of the pair with the highest work of separation less the cost of its two cuts, which is the potential's less what the bare slabs gain in DFT. Band edges are those of the unstrained bulk crystals in HSE06, plus any spin–orbit shift from r²SCAN in VASP, lined up by the atoms' potentials in each slab's middle, and followed to the interface along any field there.", "check_against_measurements": {"summary": "The barriers were compared with published measurements on 249 pairs, whatever face was measured and with a pair's two barriers related by its measured gap, and were 0.45 eV off for electrons and 0.53 for holes (root mean square), with the largest misses on wide gaps. Their differences between two substrates under one metal beat predicting none, though for electrons only narrowly without the gaps of over 5 eV, but those between two metals on one substrate didn't: they were 0.44 eV off against 0.38, though 70% of those measured at 0.2 eV or more had the right sign. The works were compared with those of 62 pairs, mostly from liquid drops on ceramics or glass and then raised by 28% (the median by which the solid metals' calculated surface energies exceed their liquids' measured surface tensions), and were 0.76 J/m² too high on average, most of all on nitrides, SiC and diamond, and their differences were worse than predicting none (1.04 against 0.54 J/m²). The dipole is unchecked. Where two metals' barriers were calculated to differ by 0.65 eV or more, the measured difference was typically a third of that, so a ranking of metals is the calculation's, and may not hold in real contacts. The 25 electron barriers that were calculated at 0.6 eV or less, with 1.5 eV or more for holes, were 0.5 eV too low on average. About a fifth of the library was added after this comparison: most of its magnets, ordered alloys and semimetals, every crystal of over 24 atoms, and those with Pr, Nd or a noble gas. Eleven electron barriers with those metals, seven of them Cr's, were then 0.77 eV off, or 0.43 without Cr on BN, which was 2.2 eV too low. Three more were stopped unfinished.", "properties": {"electron barrier": {"bar": "missed, with an error in a change of substrate of 0.63 eV, against a bar of 0.40 and 1.31 for predicting no change", "least_change_taken_as_resolved": "0.65 eV"}, "hole barrier": {"bar": "missed, with an error in a change of substrate of 0.80 eV, against a bar of 0.40 and 1.71 for predicting no change", "least_change_taken_as_resolved": "0.8 eV"}}, "failed": {"a barrier's change between two metals on one substrate": "an error of 0.44 eV, against a bar of 0.40 and 0.38 for predicting no change", "work of separation": "an error in a change of 1.04 J/m², against a bar of 0.45 and 0.54 for predicting no change"}}, "known_limit": "Against measurements of liquid metals on crystals with a gap, this method's works of separation did worse than predicting no change. They are those of ideal, clean faces, and can be many times the measured ones, above all on diamond, SiC and nitrides. Our DFT code often warns that a k-mesh, which is shifted off Γ, lacks the crystal's symmetry. For 107 bulk crystals with that warning, the HSE06 gaps were within 0.1 eV of VASP's. Its effect on the slabs is untested.", "warnings": ["Nothing tests how far the two crystals would react in time, or whether this interface could be grown. Other faces, endings or oxygen contents can give very different values."], "substrate": {"formula": "ZnS", "space_group": "F-43m", "lattice_lengths_A": [5.37, 5.37, 5.37], "face": "(110)", "cells_in_the_ending": 1, "outer_planes_before_relaxing": "ZnS, ZnS at 1.9 Å", "on_the_relaxed_bare_face": "each element's outermost atom lies at a depth of 0.0 Å for S and 0.6 Å for Zn", "hse06_gap_eV": 3.4, "r2scan_rvv10_gap_without_spin_orbit_coupling_eV": 2.7, "spin_orbit_coupling_included": true, "bare_ionisation_energy_eV": 6.79, "bare_electron_affinity_eV": 3.39}, "film": {"formula": "PtSn2", "space_group": "Fm-3m", "lattice_lengths_A": [6.455, 6.455, 6.455], "face": "(110)", "cells_in_the_ending": 1, "outer_planes_before_relaxing": "PtSn₂, PtSn₂ at 2.3 Å", "on_the_relaxed_bare_face": "each element's outermost atom lies at a depth of 0.0 Å for Sn and 0.3 Å for Pt", "note": "The lattice lengths are the unstrained crystal's, and the bare levels the strained film's.", "bare_work_function_eV": 4.61}, "fit": "2 cells of PtSn₂(110) on 3 of ZnS(110), with [001] along [1-1-2], in 61.2 Å² and 96 atoms; the film is strained by +1.9% and +1.9% in the plane and −2.0% along its normal", "values": {"electron_barrier_eV": 1.81, "hole_barrier_eV": 1.6, "work_of_separation_J_per_m2": 0.5, "shortest_distance_across_A": 2.59, "interface_dipole_eV": -0.58}, "standard_errors": {}, "definitions": {"electron_barrier_eV": "The substrate's conduction edge less the Fermi level.", "hole_barrier_eV": "The Fermi level less the substrate's valence edge.", "work_of_separation_J_per_m2": "The energy to part the interface into two relaxed slabs, with the film still strained.", "shortest_distance_across_A": "The shortest distance between an atom of the substrate and one of the film.", "interface_dipole_eV": "How far joining raises the film's levels against the substrate's, from where a common vacuum level puts them."}, "search": ["the learned potential PET-MAD, with D3's dispersion, relaxed 32 placings, and has a work of separation of 0.59 J/m² for this one", "ZnS ends, before relaxing and in one cell of its face, in ZnS, ZnS at 1.9 Å", "PtSn₂ ends, before relaxing and in one cell of its face, in PtSn₂, PtSn₂ at 2.3 Å"], "other_endings": [], "bonding": "shortest distance across 2.59 Å (Sn–S, the film's atom first); contacts within 1.17 times their covalent radii and 0.7 Å of both atoms' shortest: Sn–S 3.3 per nm² at 2.59–2.75 Å, Pt–Zn 3.3 per nm² at 2.64–2.99 Å, Sn–Zn 4.9 per nm² at 2.68–2.96 Å", "structure": {"cell_A": [[3.798, 5.37, 0.0], [-7.595, 5.37, 0.0], [0.0, 0.0, 44.8]], "symbols": "Zn S Zn S Zn S Zn S Zn S Zn S Zn S Zn S Zn S Zn S Zn S Zn S Zn S Zn S Zn S Zn S Zn S Zn S Zn S Zn S Zn S Zn S Zn S Zn S Zn S Zn S Zn S Zn S Zn S Zn S Pt Sn Sn Pt Sn Sn Pt Sn Sn Pt Sn Sn Pt Sn Sn Pt Sn Sn Pt Sn Sn Pt Sn Sn Pt Sn Sn Pt Sn Sn Pt Sn Sn Pt Sn Sn", "substrate_atoms": 60, "positions_from_the_learned_potential_A": [[-1.9, 8.44, 7.61], [-3.8, 4.12, 7.04], [-3.8, 5.37, 8.98], [-1.9, 6.71, 9.08], [-1.9, 8.07, 10.99], [-3.8, 9.42, 10.94], [-3.8, 5.37, 12.86], [-1.9, 6.71, 12.86], [-1.9, 8.06, 14.76], [-3.8, 4.03, 14.76], [-3.8, 5.37, 16.66], [-1.9, 6.71, 16.66], [-1.9, 8.06, 18.56], [-3.8, 9.4, 18.56], [-3.78, 5.38, 20.45], [-1.89, 6.73, 20.47], [-1.88, 8.12, 22.35], [-3.85, 9.34, 22.3], [-3.61, 5.29, 24.35], [-1.88, 6.87, 24.3], [1.9, 3.07, 7.61], [-3.8, 9.49, 7.04], [-3.8, 10.74, 8.98], [-5.7, 6.71, 9.08], [1.9, 2.7, 10.99], [0.0, 4.05, 10.94], [-3.8, 10.74, 12.86], [-5.7, 6.71, 12.86], [1.9, 2.69, 14.76], [-3.8, 9.4, 14.76], [0.0, 0.0, 16.66], [-5.7, 6.71, 16.66], [-5.7, 8.06, 18.56], [0.0, 4.03, 18.56], [3.78, 5.37, 20.43], [-5.71, 6.69, 20.45], [1.86, 2.63, 22.36], [0.01, 4.04, 22.39], [3.67, 5.38, 24.1], [-5.68, 6.46, 24.13], [-1.9, 3.07, 7.61], [-0.0, 4.12, 7.04], [0.0, 5.37, 8.98], [-1.9, 1.34, 9.08], [-1.9, 2.7, 10.99], [-3.8, 4.05, 10.94], [-0.0, 5.37, 12.86], [1.9, 6.71, 12.86], [-1.9, 2.69, 14.76], [-0.0, 4.03, 14.76], [-0.0, 5.37, 16.66], [1.9, 6.71, 16.66], [-1.9, 2.69, 18.56], [-3.8, 4.03, 18.56], [0.0, 5.37, 20.47], [-1.9, 1.34, 20.45], [-1.89, 2.69, 22.33], [-3.76, 4.05, 22.36], [0.12, 5.31, 24.33], [-1.89, 1.48, 24.27], [-3.14, 2.83, 37.48], [-0.31, 2.82, 37.76], [1.61, 5.53, 37.76], [0.65, 4.17, 35.38], [-0.33, 6.82, 35.45], [-2.17, 4.22, 35.44], [-3.15, 2.83, 33.2], [-0.32, 2.81, 33.2], [1.61, 5.53, 33.2], [0.64, 4.17, 30.97], [-0.32, 6.84, 30.97], [-2.19, 4.19, 30.97], [-3.17, 2.77, 28.72], [-0.43, 2.77, 28.82], [1.67, 5.44, 28.75], [0.4, 4.14, 26.67], [-0.55, 6.59, 26.83], [-2.26, 3.67, 26.13], [-6.94, 5.52, 37.48], [-4.1, 5.5, 37.76], [-2.19, 8.21, 37.76], [-3.15, 6.86, 35.38], [-4.13, 9.5, 35.45], [-5.97, 6.9, 35.44], [-6.95, 5.51, 33.2], [-4.12, 5.49, 33.2], [-2.19, 8.22, 33.2], [-3.15, 6.86, 30.97], [-4.12, 9.52, 30.97], [-5.99, 6.88, 30.97], [-6.91, 5.56, 28.69], [-4.02, 5.45, 28.68], [-2.23, 8.33, 28.8], [-3.18, 6.99, 26.71], [-4.22, 9.59, 26.44], [-5.94, 7.14, 26.61]], "relaxed_positions_A": [[-1.9, 8.44, 7.61], [-3.8, 4.12, 7.04], [-3.8, 5.37, 8.98], [-1.9, 6.71, 9.08], [-1.9, 8.07, 10.99], [-3.8, 9.42, 10.94], [-3.8, 5.37, 12.86], [-1.9, 6.71, 12.86], [-1.9, 8.06, 14.76], [-3.8, 4.03, 14.76], [-3.8, 5.37, 16.66], [-1.9, 6.71, 16.66], [-1.9, 8.06, 18.56], [-3.8, 9.4, 18.56], [-3.75, 5.38, 20.46], [-1.85, 6.72, 20.45], [-1.8, 8.12, 22.31], [-3.79, 9.32, 22.3], [-3.6, 5.4, 24.32], [-1.73, 6.76, 24.16], [1.9, 3.07, 7.61], [-3.8, 9.49, 7.04], [-3.8, 10.74, 8.98], [-5.7, 6.71, 9.08], [1.9, 2.7, 10.99], [0.0, 4.05, 10.94], [-3.8, 10.74, 12.86], [-5.7, 6.71, 12.86], [1.9, 2.69, 14.76], [-3.8, 9.4, 14.76], [0.0, 0.0, 16.66], [-5.7, 6.71, 16.66], [-5.7, 8.06, 18.56], [0.0, 4.03, 18.56], [3.79, 5.36, 20.45], [-5.68, 6.67, 20.43], [1.9, 2.63, 22.33], [0.06, 4.0, 22.37], [3.7, 5.34, 24.1], [-5.67, 6.5, 24.15], [-1.9, 3.07, 7.61], [-0.0, 4.12, 7.04], [0.0, 5.37, 8.98], [-1.9, 1.34, 9.08], [-1.9, 2.7, 10.99], [-3.8, 4.05, 10.94], [0.0, 5.37, 12.86], [1.9, 6.71, 12.86], [-1.9, 2.69, 14.76], [0.0, 4.03, 14.76], [0.0, 5.37, 16.66], [1.9, 6.71, 16.66], [-1.9, 2.69, 18.56], [-3.8, 4.03, 18.56], [0.04, 5.36, 20.48], [-1.88, 1.35, 20.46], [-1.87, 2.66, 22.38], [-3.71, 4.08, 22.38], [0.22, 5.26, 24.3], [-1.83, 1.44, 24.3], [-3.28, 2.86, 37.56], [-0.45, 2.85, 37.83], [1.47, 5.56, 37.83], [0.51, 4.2, 35.46], [-0.47, 6.85, 35.52], [-2.31, 4.25, 35.52], [-3.29, 2.86, 33.28], [-0.46, 2.84, 33.28], [1.47, 5.56, 33.28], [0.5, 4.2, 31.04], [-0.46, 6.87, 31.04], [-2.33, 4.22, 31.04], [-3.26, 2.81, 28.87], [-0.53, 2.84, 28.84], [1.53, 5.53, 28.78], [0.33, 4.25, 26.74], [-0.66, 6.77, 26.69], [-2.42, 3.96, 26.37], [-7.08, 5.55, 37.56], [-4.25, 5.53, 37.83], [-2.33, 8.24, 37.83], [-3.29, 6.89, 35.46], [-4.27, 9.53, 35.52], [-6.11, 6.93, 35.52], [-7.09, 5.54, 33.28], [-4.26, 5.52, 33.28], [-2.33, 8.25, 33.28], [-3.29, 6.89, 31.04], [-4.26, 9.55, 31.04], [-6.13, 6.91, 31.04], [-7.07, 5.57, 28.8], [-4.22, 5.44, 28.82], [-2.34, 8.32, 28.87], [-3.35, 6.93, 26.88], [-4.26, 9.57, 26.49], [-6.07, 7.17, 26.63]], "largest_force_eV_per_A": 0.069}, "run_times": ["structure search with the learned potential PET-MAD and D3 (96 atoms): 148 s on 16 vCPUs (AMD EPYC).", "r²SCAN+rVV10 potentials and edges of a bulk crystal in our DFT code (2 atoms): 4 s on 16 vCPUs (AMD EPYC).", "HSE06 band edges of a bulk crystal in our DFT code (2 atoms): 9 s on 16 vCPUs (Intel Xeon).", "r²SCAN+rVV10 relaxation of a slab in our DFT code, 3 runs (36 to 96 atoms): 35 to 243 s each on 16 vCPUs (AMD EPYC).", "r²SCAN+rVV10 single point of a slab in our DFT code, 3 runs (36 to 96 atoms): 31 to 236 s each on 16 vCPUs (AMD EPYC)."]}